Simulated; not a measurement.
{"series": "Adsorption of HCl on fluorinated crystalline oxides", "what_changes": "the oxide", "about": "These values are gathered from the members' own records, and the series may have further members that aren't given here. A pair of members is compared in the methods that have both. The methods disagree on it if two put it in opposite orders, each by more than any stated margin, and it's otherwise too close to tell if one is within that margin. Signs are counted likewise. A percentage is null where the mean size is within the margin. Agreement between methods doesn't show that they're right.", "quantities": [{"quantity": "adsorption energy, in eV", "methods_and_checks": ["Plane-wave PAW DFT, with one adsorbate in a periodic slab's cell. A learned potential proposed the poses, r²SCAN+rVV10 relaxed the best, and the other functionals took its lowest structure, which they relaxed again on metals and left as it was elsewhere, so another form may be lower in them. Each value is for the lowest structure found in which the adsorbate stays whole, counted from the clean slab and the free adsorbate, and is negative for binding. A member that reacted in every start, or in effect in its lowest structure, is missing. Reactions weren't searched for and no barrier was calculated, so a member with no remark on a lower product may be only metastable too. Members can also differ in their cell, as each one's coverage shows, and unlike surfaces in their slab's thickness and in how fully they're ended."], "members": [{"member": "fluorinated MgO(111), with 13.1 bridging F per nm²", "note": "1.1 per nm²; hydrogen-bonded; its class is unchecked against measurements", "r²SCAN+rVV10": -0.14, "rev-vdW-DF2": -0.12, "RPBE-D3": -0.17, "HSE06-D3": -0.19, "ωB97M-V": -0.12}, {"member": "fluorinated α-Al₂O₃(0001), with 15.3 bridging F per nm²", "note": "0.7 per nm²; no bond to the surface; its class is unchecked against measurements", "r²SCAN+rVV10": -0.15, "rev-vdW-DF2": -0.13, "RPBE-D3": -0.17, "HSE06-D3": -0.18, "ωB97M-V": -0.15}, {"member": "α-cristobalite SiO₂(101) with 4.9 F per nm²", "note": "0.6 per nm²; no bond to the surface; its class is unchecked against measurements", "r²SCAN+rVV10": -0.23, "rev-vdW-DF2": -0.19, "RPBE-D3": -0.2, "HSE06-D3": -0.22, "ωB97M-V": -0.22}, {"member": "fluorinated anatase TiO₂(101), with 5.2 terminal F and 5.2 bridging F per nm²", "note": "0.9 per nm²; hydrogen-bonded; its class is unchecked against measurements", "r²SCAN+rVV10": -0.21, "rev-vdW-DF2": -0.17, "RPBE-D3": -0.19, "HSE06-D3": -0.24, "ωB97M-V": -0.2}, {"member": "fluorinated wurtzite ZnO(10-10), with 11.9 F per nm²", "note": "0.7 per nm²; hydrogen-bonded; counted from a metastable form of the clean slab; the search also met a lower product of a reaction, at -1.73 eV in r²SCAN+rVV10; its class is unchecked against measurements", "r²SCAN+rVV10": -0.46, "rev-vdW-DF2": -0.3, "RPBE-D3": -0.24, "HSE06-D3": -0.35, "ωB97M-V": -0.38}, {"member": "fluorinated β-Ga₂O₃(010), with 2.9 terminal F and 8.7 bridging F per nm²", "note": "0.7 per nm²; Cl bonded to the surface's Ga at 2.32 Å, hydrogen-bonded, with 1 Cl–H bond much stretched; counted from a metastable form of the clean slab; its class is unchecked against measurements; its own record has a doubt", "r²SCAN+rVV10": -1.05, "rev-vdW-DF2": -0.88, "RPBE-D3": -0.67, "HSE06-D3": -0.96, "ωB97M-V": -0.87}, {"member": "fluorinated rutile GeO₂(110), with 5.6 terminal F and 5.6 bridging F per nm²", "note": "0.9 per nm²; no bond to the surface; its class is unchecked against measurements", "r²SCAN+rVV10": -0.27, "rev-vdW-DF2": -0.23, "RPBE-D3": -0.23, "HSE06-D3": -0.27, "ωB97M-V": -0.26}, {"member": "fluorinated bixbyite Y₂O₃(111), with 3.1 bridging F per nm²", "note": "0.5 per nm²; Cl partly bonded to the surface's Y at 3.35 Å; the search also met a lower product of a reaction, at -2.74 eV in r²SCAN+rVV10; its class is unchecked against measurements", "r²SCAN+rVV10": -0.38, "rev-vdW-DF2": -0.31, "RPBE-D3": -0.22, "HSE06-D3": -0.39, "ωB97M-V": -0.37}, {"member": "fluorinated monoclinic ZrO₂(-111), with 18.0 F per nm²", "note": "0.8 per nm²; Cl bonded to the surface's Zr at 3.04 Å, hydrogen-bonded, with 1 Zr–F bond of the slab opened; counted from a metastable form of the clean slab; its class is unchecked against measurements", "r²SCAN+rVV10": -0.39, "rev-vdW-DF2": -0.31, "RPBE-D3": -0.18, "HSE06-D3": -0.45, "ωB97M-V": -0.38}, {"member": "fluorinated bixbyite In₂O₃(111), with 3.4 bridging F per nm²", "note": "0.6 per nm²; Cl partly bonded to the surface's In at 3.08 Å; the search also met a lower product of a reaction, at -1.78 eV in r²SCAN+rVV10; its class is unchecked against measurements", "r²SCAN+rVV10": -0.25, "rev-vdW-DF2": -0.17, "RPBE-D3": -0.1, "HSE06-D3": -0.22, "ωB97M-V": -0.23}, {"member": "fluorinated rutile SnO₂(110), with 4.7 terminal F and 4.7 bridging F per nm²", "note": "0.8 per nm²; hydrogen-bonded; its class is unchecked against measurements", "r²SCAN+rVV10": -0.34, "rev-vdW-DF2": -0.28, "RPBE-D3": -0.26, "HSE06-D3": -0.33, "ωB97M-V": -0.31}, {"member": "fluorinated hexagonal La₂O₃(0001), with 15.0 F per nm²", "note": "0.8 per nm²; Cl bonded to the surface's La at 3.17 Å, hydrogen-bonded; counted from a metastable form of the clean slab; the search also met a lower product of a reaction, at -0.58 eV in r²SCAN+rVV10; its class is unchecked against measurements", "r²SCAN+rVV10": -0.43, "rev-vdW-DF2": -0.35, "RPBE-D3": -0.27, "HSE06-D3": -0.42, "ωB97M-V": -0.39}, {"member": "fluorinated monoclinic HfO₂(-111), with 18.3 F per nm²", "note": "0.8 per nm²; Cl bonded to the surface's Hf at 3.02 Å, hydrogen-bonded, with 1 Hf–F bond of the slab opened; counted from a metastable form of the clean slab; its class is unchecked against measurements", "r²SCAN+rVV10": -0.4, "rev-vdW-DF2": -0.28, "RPBE-D3": -0.14, "HSE06-D3": -0.42, "ωB97M-V": -0.36}], "agreement": {"margin": 0.05, "all methods": {"on_each_member's_sign": {"agree": 13, "disagree": 0}, "on_each_pair's_order": {"agree": 29, "disagree": 8, "too_close_to_tell": 41}}, "rev-vdW-DF2 against r²SCAN+rVV10": {"on_each_member's_sign": {"agree": 13, "disagree": 0}, "on_each_pair's_order": {"agree": 52, "disagree": 0, "too_close_to_tell": 26}, "mean_difference": 0.0754, "mean_absolute_difference_as_percent_of_the_mean_size": 20.9, "mean_absolute_difference_in_changes_between_members_as_percent_of_their_mean_size": 24.3}, "RPBE-D3 against r²SCAN+rVV10": {"on_each_member's_sign": {"agree": 13, "disagree": 0}, "on_each_pair's_order": {"agree": 31, "disagree": 5, "too_close_to_tell": 42}, "mean_difference": 0.128, "mean_absolute_difference_as_percent_of_the_mean_size": 37.4, "mean_absolute_difference_in_changes_between_members_as_percent_of_their_mean_size": 62.8}, "HSE06-D3 against r²SCAN+rVV10": {"on_each_member's_sign": {"agree": 13, "disagree": 0}, "on_each_pair's_order": {"agree": 53, "disagree": 2, "too_close_to_tell": 23}, "mean_difference": 0.00462, "mean_absolute_difference_as_percent_of_the_mean_size": 9.8, "mean_absolute_difference_in_changes_between_members_as_percent_of_their_mean_size": 24.6}, "ωB97M-V against r²SCAN+rVV10": {"on_each_member's_sign": {"agree": 13, "disagree": 0}, "on_each_pair's_order": {"agree": 57, "disagree": 0, "too_close_to_tell": 21}, "mean_difference": 0.0354, "mean_absolute_difference_as_percent_of_the_mean_size": 9.8, "mean_absolute_difference_in_changes_between_members_as_percent_of_their_mean_size": 19.2}}}]}